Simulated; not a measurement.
{"formula": "GaSiS3", "space_group": "P-31m", "property": "infrared spectrum", "method": {"name": "r²SCAN+rVV10, from the harmonic vibrations at Γ and the Born charges, with the response to a field in r²SCAN", "program": "dft", "known_error": "In our tests of r²SCAN on 200 measured infrared and Raman lines of 41 crystals, half of the frequencies were within 1.6% and nine in ten within 7%, soft ones worst, but no intensity was compared with a measurement."}, "notes": ["By symmetry, the optical modes are 3A1g + 5Eg, seen in Raman spectra alone; 3A2u + 4Eu, seen in infrared spectra alone; and A1u + 2A2g, seen in neither.", "Only a few kinds of bond are examined in naming a mode's motion, so it may also stretch others.", "The lines are at their harmonic, transverse frequencies. Stability away from Γ wasn't calculated. Intensities are areas, averaged over directions and for a mole of the formula as it's written. A relative one has the largest as 100, and is null where symmetry forbids the line. Brackets give the direction of the field that is absorbed. Only the main shares of the kinetic energy are given.", "The remaining notes are on the crystal's structure and ground state.", "The gap in r²SCAN+rVV10 is typically 20 to 30% too narrow, by our tests."], "values": {"infrared_active_lines": 7, "strongest_line_cm-1": 528, "its_intensity_km_per_mol": 974, "total_intensity_km_per_mol": 2105, "highest_polar_longitudinal_frequency_cm-1": 560, "lines": [{"frequency_cm-1": 79, "symmetry": "A2g", "relative_intensity": null, "raman_active": false, "kinetic_energy": "Ga 91%"}, {"frequency_cm-1": 117, "symmetry": "Eg", "relative_intensity": null, "raman_active": true, "kinetic_energy": "S 59%, Ga 32%", "motion": "turns Si₂S₆ groups"}, {"frequency_cm-1": 148, "symmetry": "Eu (⊥ c)", "relative_intensity": 64, "raman_active": false, "kinetic_energy": "Ga 62%, S 28%", "motion": "stretches Ga–S"}, {"frequency_cm-1": 151, "symmetry": "A2u (∥ c)", "relative_intensity": 0, "raman_active": false, "kinetic_energy": "Si 57%, Ga 33%"}, {"frequency_cm-1": 168, "symmetry": "Eg", "relative_intensity": null, "raman_active": true, "kinetic_energy": "Ga 62%, S 34%"}, {"frequency_cm-1": 192, "symmetry": "Eu (⊥ c)", "relative_intensity": 28, "raman_active": false, "kinetic_energy": "S 95%", "motion": "bends Si₂S₆ groups"}, {"frequency_cm-1": 223, "symmetry": "Eg", "relative_intensity": null, "raman_active": true, "kinetic_energy": "S 80%, Si 16%", "motion": "bends Si₂S₆ groups"}, {"frequency_cm-1": 233, "symmetry": "A2g", "relative_intensity": null, "raman_active": false, "kinetic_energy": "S 91%", "motion": "turns Si₂S₆ groups"}, {"frequency_cm-1": 250, "symmetry": "A1u", "relative_intensity": null, "raman_active": false, "kinetic_energy": "S 100%", "motion": "bends Si₂S₆ groups"}, {"frequency_cm-1": 262, "symmetry": "Eu (⊥ c)", "relative_intensity": 12, "raman_active": false, "kinetic_energy": "S 89%", "motion": "bends Si₂S₆ groups"}, {"frequency_cm-1": 268, "symmetry": "A1g", "relative_intensity": null, "raman_active": true, "kinetic_energy": "S 99%", "motion": "bends Si₂S₆ groups"}, {"frequency_cm-1": 276, "symmetry": "Eg", "relative_intensity": null, "raman_active": true, "kinetic_energy": "S 87%", "motion": "bends Si₂S₆ groups"}, {"frequency_cm-1": 300, "symmetry": "A2u (∥ c)", "relative_intensity": 10, "raman_active": false, "kinetic_energy": "S 67%, Ga 28%", "motion": "stretches Ga–S"}, {"frequency_cm-1": 372, "symmetry": "A1g", "relative_intensity": null, "raman_active": true, "kinetic_energy": "S 95%", "motion": "stretches Si–S symmetrically"}, {"frequency_cm-1": 414, "symmetry": "A2u (∥ c)", "relative_intensity": 2, "raman_active": false, "kinetic_energy": "S 73%, Si 24%", "motion": "stretches Si–S symmetrically"}, {"frequency_cm-1": 518, "symmetry": "Eg", "relative_intensity": null, "raman_active": true, "kinetic_energy": "Si 59%, S 41%", "motion": "stretches Si–S antisymmetrically"}, {"frequency_cm-1": 528, "symmetry": "Eu (⊥ c)", "relative_intensity": 100, "raman_active": false, "kinetic_energy": "Si 61%, S 39%", "motion": "stretches Si–S antisymmetrically"}, {"frequency_cm-1": 591, "symmetry": "A1g", "relative_intensity": null, "raman_active": true, "kinetic_energy": "Si 94%", "motion": "stretches Si–Si"}]}, "structure": {"cell": {"a": 5.981, "c": 6.436}, "sites": [["Ga", "2c", "1/3", "2/3", 0], ["Si", "2e", 0, 0, 0.173], ["S", "6k", 0.3483, 0, 0.2448]], "relaxed_in": "r²SCAN+rVV10", "starting_structure": "a guess, made by putting other elements into a structure that a learned potential had relaxed, and scaling its cell"}, "ground_state": {"method": "r²SCAN+rVV10", "program": "dft", "energy_above_hull_meV_per_atom": 107, "magnetic_order": "none"}, "notes_on_the_results": {"notes": ["The Born charges, as means over directions and each element's atoms, are 3.29 for Ga, 2.07 for Si and −1.79 for S. A line's dipole needn't follow from the mean Born charges, since their principal values run from 1.79 to 4.04 for Ga, from 0.67 to 2.78 for Si and from −2.77 to −0.78 for S."]}, "run_times": {"this_property": ["r²SCAN+rVV10 finite-difference Γ-point phonons with their ground state (10 atoms, 81 k-points): 42 s on 16 vCPUs (Intel Xeon).", "r²SCAN DFPT permittivity and Born charges with their ground state (10 atoms, 81 k-points, further k-points of its own for the field's response): 11 s on 16 vCPUs (AMD EPYC).", "Together these used 14 vCPU-minutes."]}}